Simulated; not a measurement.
{"subject": "Segregation of Ni to the (11-21)[1-100] symmetric tilt boundary of Ru (hcp)", "series": ["Guests at the (11-21)[1-100] symmetric tilt boundary of Ru (hcp), in which the guest changes", "Ni at the grain boundaries of Ru (hcp), in which the boundary changes", "Ni at the (11-21)[1-100] symmetric tilt boundary of hcp metals, in which the host changes"], "method": "Plane-wave PAW r²SCAN, at a cutoff of 480 eV, with no spin–orbit coupling, zero-point energy or entropy. The periodic cell has 160 sites and one guest for every 0.84 nm² of the boundary, 9.4 Å from its images. Its size is fixed, and its second boundary, whose atoms are held, is 12.9 Å away. The learned potential PET-MAD proposed forms at the boundary from 21 starts. r²SCAN relaxed 6 of those forms, mostly the likeliest to be lowest. The perfect crystal, in a cell of 96 sites, was searched likewise. The starts had the guest both on sites and in holes, and an atom that it replaces goes to the perfect crystal. A guest beside a vacancy wasn't tried, and a large one may lie lower there. Relaxations ran to 0.015 eV/Å, looser than the program's default, on 5 k-points with a Gaussian smearing of 0.25 eV. Each energy is a single point on 29 k-points, at a smearing of 0.15 eV, with a search for lower electronic states, extrapolated to no smearing. In those the program solves a few k-points and interpolates to the rest, which isn't its default, and the search's trials take a coarser mesh. The other cells' meshes are about as dense. The other methods are such single points on r²SCAN's lowest structures, scaled to their own volume of Ru: PBEsol (360 eV, lengths × 0.9954) and RPBE (360 eV, lengths × 1.0116). Neighbours are an element's atoms up to 1.25 times as far as its nearest. A segregation energy is a form's energy less that of the guest's lowest form in the perfect crystal, so a negative one means that the boundary binds it. Whether the guest would dissolve or precipitate isn't tested.", "known_errors": "In our tests on 14 cases in metals, twice the area moved the lowest segregation energy by 0.04 eV on average (6% of the mean size, and at most 0.20 eV), and the change in the work of separation by 0.05 eV on average (5% of the mean size, and at most 0.39 eV). Harder searches on other potentials found a form over 0.05 eV lower, in the bulk or at the boundary, in none of 40 random cases, and on the faces in 1 of 40.", "lab_check": "This sort missed its lab check, of segregation energies in metals. Differences between guests' enthalpies in one metal were off by 0.43 eV, or 139% of their measured size. The median of three of our higher-energy boundaries stood for a polycrystal. Ours is the lowest site's energy at 0 K, while a measurement is made hot, and averages over many sites.", "clean_boundary": {"method": "r²SCAN", "crystal": "hcp", "disorientation_deg": 35.21, "energy_J_m2": 0.995, "excess_volume_A": 0.05, "work_of_separation_J_m2": 6.13, "roomiest_hole_radius_A": 1.89, "roomiest_hole_radius_in_the_bulk_A": 1.89, "repeat_in_coincidence_cells": 1, "found_by": "A search of 2,897 trials on interatomic potentials, ranked by the learned PET-MAD, varied the grains' slide, the boundary's number of atoms and its repeat, at the crystal's composition. r²SCAN relaxed the lowest candidates, and this is the lowest of those that ended soundly, or the simplest that ties with it."}, "in_the_perfect_crystal": [{"form": "in place of Ru", "r²SCAN": {"site_without_the_guest": {"neighbours": "12 Ru at a mean 2.67 Å", "Voronoi_volume_A3": 13.5}, "guest_to_neighbours_A": {"Ru": [2.63, 2.63, 2.63, 2.63, 2.63, 2.63, 2.69, 2.69, 2.69, 2.69, 2.69, 2.7]}, "guest_Voronoi_volume_A3": 13.3, "largest_move_of_the_host_A": 0.02, "guest_Bader_charge_e": 0.01, "guest_Hirshfeld_moment_muB": 0.0}, "PBEsol": {"guest_Hirshfeld_moment_muB": 0.0}, "RPBE": {"guest_Hirshfeld_moment_muB": 0.0}}], "at_the_boundary": [{"form": "in place of Ru, 0.7 Å from the plane", "such_places_per_nm2": 9.55, "r²SCAN": {"site_without_the_guest": {"neighbours": "12 Ru at a mean 2.71 Å", "Voronoi_volume_A3": 13.7}, "guest_to_neighbours_A": {"Ru": [2.5, 2.54, 2.56, 2.62, 2.62, 2.62, 2.62, 2.64, 2.71, 2.72, 3.0]}, "guest_Voronoi_volume_A3": 13.4, "largest_move_of_the_host_A": 0.07, "guest_Bader_charge_e": 0.02, "guest_Hirshfeld_moment_muB": 0.0, "segregation_energy_eV": -0.41}, "PBEsol": {"guest_Hirshfeld_moment_muB": 0.0}, "RPBE": {"guest_Hirshfeld_moment_muB": 0.0}}, {"form": "in place of Ru, 1.3 Å from the plane (the roomiest site)", "such_places_per_nm2": 9.55, "r²SCAN": {"site_without_the_guest": {"neighbours": "12 Ru at a mean 2.70 Å", "Voronoi_volume_A3": 13.7}, "guest_to_neighbours_A": {"Ru": [2.53, 2.55, 2.55, 2.59, 2.61, 2.63, 2.65, 2.66, 2.67, 2.69, 2.99]}, "guest_Voronoi_volume_A3": 13.4, "largest_move_of_the_host_A": 0.1, "guest_Bader_charge_e": 0.02, "guest_Hirshfeld_moment_muB": 0.0, "segregation_energy_eV": -0.39}}, {"form": "in place of Ru, on the plane", "such_places_per_nm2": 4.77, "r²SCAN": {"site_without_the_guest": {"neighbours": "12 Ru at a mean 2.70 Å", "Voronoi_volume_A3": 13.7}, "guest_to_neighbours_A": {"Ru": [2.53, 2.53, 2.57, 2.57, 2.6, 2.6, 2.7, 2.7, 2.79, 2.79, 2.88, 2.89]}, "guest_Voronoi_volume_A3": 13.4, "largest_move_of_the_host_A": 0.08, "guest_Bader_charge_e": 0.0, "guest_Hirshfeld_moment_muB": 0.0, "segregation_energy_eV": -0.34}}, {"form": "in place of Ru, 1.9 Å from the plane", "such_places_per_nm2": 9.55, "r²SCAN": {"site_without_the_guest": {"neighbours": "12 Ru at a mean 2.68 Å", "Voronoi_volume_A3": 13.6}, "guest_to_neighbours_A": {"Ru": [2.54, 2.59, 2.62, 2.63, 2.64, 2.65, 2.65, 2.68, 2.68, 2.72, 2.79, 2.88]}, "guest_Voronoi_volume_A3": 13.4, "largest_move_of_the_host_A": 0.09, "guest_Bader_charge_e": 0.02, "guest_Hirshfeld_moment_muB": 0.0, "segregation_energy_eV": -0.18}}, {"form": "in place of Ru, 2.6 Å from the plane (the tightest site)", "such_places_per_nm2": 9.55, "r²SCAN": {"site_without_the_guest": {"neighbours": "12 Ru at a mean 2.67 Å", "Voronoi_volume_A3": 13.4}, "guest_to_neighbours_A": {"Ru": [2.6, 2.61, 2.62, 2.62, 2.64, 2.65, 2.65, 2.69, 2.69, 2.7, 2.7, 2.72]}, "guest_Voronoi_volume_A3": 13.2, "largest_move_of_the_host_A": 0.05, "guest_Bader_charge_e": 0.01, "guest_Hirshfeld_moment_muB": 0.0, "segregation_energy_eV": -0.15}}, {"form": "in place of Ru, 3.2 Å from the plane", "such_places_per_nm2": 9.55, "r²SCAN": {"site_without_the_guest": {"neighbours": "12 Ru at a mean 2.67 Å", "Voronoi_volume_A3": 13.4}, "guest_to_neighbours_A": {"Ru": [2.6, 2.6, 2.61, 2.61, 2.65, 2.65, 2.66, 2.67, 2.68, 2.69, 2.71, 2.74]}, "guest_Voronoi_volume_A3": 13.2, "largest_move_of_the_host_A": 0.08, "guest_Bader_charge_e": 0.01, "guest_Hirshfeld_moment_muB": 0.0, "segregation_energy_eV": -0.11}}], "lowest_form": {"segregation_energy_eV": {"r²SCAN": -0.41, "PBEsol": -0.42, "RPBE": -0.37}, "agreement": "The methods agree on the sign. In r²SCAN, PBEsol and RPBE the boundary binds the guest. They span 0.05 eV, or 12% of the largest."}, "cohesion": {"method": "The cell is parted at the weakest cut that was found for the clean boundary (others may be as weak) by 13 Å of vacuum, with a dipole correction, and relaxed. The change in the work of separation is the guest's energy on the faces less that in its lowest form at the boundary (Rice and Wang's measure), so a positive one strengthens it and a negative one embrittles it. This is ideal brittle parting, with no plasticity, and it matters only as far as the guest gathers there. r²SCAN relaxed 3 of the potential's forms on the faces.", "lab_check": "This sort passed its lab check, of the sign of a guest's effect on cohesion in metals. Most of those measurements are loose, and the size of the change is unchecked.", "doubts": ["Some of these results are doubtful; see the notes after them."], "with_the_guest_in_its_lowest_form_on_or_just_under_either_face": {"form": "in place of Ru, in the outermost plane of a face", "r²SCAN": {"site_without_the_guest": {"neighbours": "6 Ru at a mean 2.59 Å"}, "guest_to_neighbours_A": {"Ru": [2.45, 2.47, 2.57, 2.57, 2.59, 2.6]}, "largest_move_of_the_host_A": 0.04, "guest_Bader_charge_e": 0.0, "guest_Hirshfeld_moment_muB": 0.35, "change_in_work_function_eV": 0.06, "segregation_energy_eV": -0.85}, "PBEsol": {"guest_Hirshfeld_moment_muB": 0.0}, "RPBE": {"guest_Hirshfeld_moment_muB": 0.0}, "change_in_work_of_separation_eV_per_guest": {"r²SCAN": -0.44, "PBEsol": -0.52, "RPBE": -0.48}, "at_this_coverage": {"r²SCAN": {"J_m2": -0.08, "percent_of_the_clean_work": -1.4}}, "agreement": "The methods agree on the sign. In r²SCAN, PBEsol and RPBE it lowers the work of separation of the boundary. They span 0.08 eV, or 15% of the largest."}, "with_the_guest_left_where_that_cut_finds_it": "the same form", "notes_on_the_results": {"doubts": ["In r²SCAN, on the faces, the cell without the guest is magnetic, which may be an artefact."]}}, "structure": {"about": "The lowest form at the boundary, relaxed in r²SCAN, in Å, from the guest outwards. The boundary is normal to z.", "cell": [[9.367, 0.0, 0.0], [-4.684, 8.943, 0.0], [0.0, 0.0, 25.881]], "atoms": "Ni 0.00 0.00 0.00; Ru -2.06 0.04 1.42; Ru 1.44 2.02 -0.56; Ru 1.29 -2.09 0.72; Ru -0.07 -0.80 -2.49; Ru 2.29 -0.40 -1.19; Ru -0.88 1.64 -1.84; Ru -0.89 -2.41 -0.55; Ru -0.98 2.34 0.71; Ru 0.30 -0.37 2.67; Ru -2.40 -0.42 -1.22; Ru 2.61 0.04 1.47; Ru 1.16 2.08 2.08; Ru -1.19 -2.39 2.10; Ru 1.48 1.21 -3.13; Ru 1.46 -2.83 -1.85; Ru -3.22 2.04 -0.58; Ru -1.19 1.66 3.35; Ru -3.36 -2.11 0.72; Ru -0.03 4.05 -1.19; Ru 1.15 -2.80 3.34; Ru -2.01 -0.78 3.99; Ru 3.80 1.65 -1.85; Ru 3.80 -2.43 -0.57; Ru 2.26 -1.22 -3.79; Ru -0.86 0.81 -4.44; Ru -0.86 -3.25 -3.13; Ru -3.54 2.06 2.09; Ru -3.20 1.22 -3.14; Ru -2.42 -1.22 -3.79; Ru 4.66 0.03 0.03; Ru 0.26 -4.43 1.47; Ru 3.47 -2.40 2.09; Ru 2.68 -0.78 4.00; Ru 1.12 1.24 4.63; Ru 2.27 3.66 -2.48; Ru -0.08 3.25 -3.78; Ru 2.34 -4.45 0.04; Ru -2.41 3.67 -2.49; Ru 3.50 1.67 3.36; Ru -4.37 -0.38 2.67; Ru -2.04 4.08 2.69; Ru 4.62 -0.80 -2.48; Ru -0.07 -1.63 -5.06; Ru 0.34 -1.20 5.27; Ru 0.33 3.69 3.99; Ru -1.23 -3.23 4.63; Ru 3.83 0.81 -4.43; Ru 3.83 -3.25 -3.13; Ru 1.48 0.40 -5.72; Ru 1.48 -3.67 -4.43; Ru -3.56 1.24 4.63; Ru -1.22 0.83 5.93; Ru -5.72 2.37 0.75; Ru 2.27 2.84 -5.08; Ru -2.41 2.84 -5.08; Ru -4.72 4.07 -1.19; Ru -2.00 3.27 5.28; Ru -3.20 0.40 -5.72; Ru 3.46 -3.23 4.63; Ru 2.68 3.27 5.28; Ru 4.94 -4.42 1.46; Ru -0.07 2.44 -6.35; Ru -4.76 3.25 -3.78; Ru 3.46 0.83 5.94; Ru -4.35 3.70 3.99; Ru 6.14 -2.84 -1.86; Ru 2.27 -2.03 -6.35; Ru -0.85 0.00 -7.00; Ru 4.61 -1.63 -5.08; Ru 1.12 -3.64 5.93; Ru -2.00 -1.61 6.58; Ru -0.86 -4.06 -5.71; Ru -2.42 -2.03 -6.35; Ru 0.34 2.86 6.58; Ru 2.68 -1.61 6.58; Ru 5.83 -2.80 3.35; Ru 1.12 0.42 7.21; Ru 5.03 -1.20 5.28; Ru 3.83 0.00 -7.00; Ru 3.82 -4.07 -5.72; Ru -0.07 -2.44 -7.65; Ru -3.56 0.42 7.22; Ru 0.34 -2.02 7.85; Ru 2.27 2.03 -7.65; Ru -2.42 2.03 -7.65; Ru -4.76 2.44 -6.35; Ru 7.01 -4.45 0.02; Ru -6.72 4.09 2.70; Ru -1.22 -4.05 7.22; Ru -4.35 2.86 6.58; Ru 1.49 4.47 -7.00; Ru 6.17 -3.67 -4.44; Ru 1.49 -0.41 -8.30; Ru -2.01 2.45 7.85; Ru -1.22 0.01 8.50; Ru 2.68 2.45 7.85; Ru -3.20 4.47 -7.00; Ru -3.19 -0.41 -8.30; Ru 3.47 -4.05 7.22; Ru 5.80 -3.64 5.93; Ru -0.07 1.61 -8.94; Ru 3.46 0.01 8.50; Ru 4.61 -2.44 -7.65; Ru -0.85 4.06 -8.30; Ru 0.34 2.04 9.15; Ru 5.02 -2.02 7.85; Ru 2.27 -2.86 -8.94; Ru -0.88 -0.83 -9.58; Ru 1.12 -4.46 8.50; Ru -2.00 -2.43 9.15; Ru -2.41 -2.86 -8.94; Ru 2.68 -2.43 9.15; Ru 1.12 -0.40 9.80; Ru -4.75 1.61 -8.94; Ru -4.35 2.04 9.15; Ru 3.80 -0.83 -9.58; Ru 1.46 3.64 -9.58; Ru -3.57 -0.40 9.80; Ru 2.31 1.22 -10.25; Ru -2.37 1.22 -10.25; Ru -1.23 4.07 9.80; Ru -3.23 3.64 -9.58; Ru -0.03 -3.25 -10.25; Ru -2.01 1.62 10.44; Ru -5.54 4.06 -8.30; Ru 0.33 -2.86 10.44; Ru 2.68 1.62 10.44; Ru 1.46 -1.24 -10.85; Ru -1.19 -0.83 11.08; Ru 5.80 -4.46 8.50; Ru -0.88 3.23 -10.85; Ru -3.22 -1.24 -10.85; Ru -0.01 0.79 -11.47; Ru 3.49 -0.83 11.08; Ru 4.65 -3.25 -10.25; Ru 1.15 3.64 11.08; Ru 0.30 1.22 11.75; Ru 5.02 -2.86 10.44; Ru -5.91 4.07 9.80; Ru -3.54 3.64 11.08; Ru 2.34 -3.68 -11.47; Ru -2.35 -3.68 -11.47; Ru -1.04 -1.54 -12.19; Ru -2.05 -3.25 11.75; Ru -4.69 0.79 -11.47; Ru 1.15 -1.24 12.35; Ru 2.64 -3.25 11.75; Ru -4.39 1.22 11.75; Ru 1.30 2.93 -12.19; Ru -5.56 3.23 -10.85; Ru 3.65 -1.54 -12.19; Ru -1.20 3.23 12.35; Ru -3.54 -1.24 12.35; Ru -3.38 2.93 -12.19; Ru -2.07 0.79 -12.91; Ru 2.61 0.79 -12.91; Ru 0.27 -3.68 -12.91; Ru -5.88 3.23 12.35; Ru 4.95 -3.68 -12.91"}, "run_times": ["relaxations with the learned potential PET-MAD, which propose the guest's sites, 3 runs (96 to 160 atoms): 141 to 163 s each on 16 vCPUs (AMD EPYC).", "r²SCAN relaxation, 3 runs (96 to 97 atoms): 82 to 1,043 s each on 8 vCPUs (AMD EPYC).", "r²SCAN single point, with a search for lower electronic states, in the DFT code (96 atoms): 746 s on 8 vCPUs (AMD EPYC).", "r²SCAN single point, with a search for lower electronic states, in the DFT code, 4 runs (96 to 160 atoms): 28 to 50 s each on one H100.", "PBEsol stresses of the perfect crystal, for its lattice, in the DFT code (2 atoms): 13 s on 16 vCPUs (AMD EPYC).", "PBEsol single point, with a search for lower electronic states, in the DFT code, 2 runs (96 atoms): 368 to 406 s each on 8 vCPUs (AMD EPYC).", "RPBE stresses of the perfect crystal, for its lattice, in the DFT code (2 atoms): 13 s on 16 vCPUs (AMD EPYC).", "RPBE single point, with a search for lower electronic states, in the DFT code, 2 runs (96 atoms): 480 to 486 s each on 8 vCPUs (AMD EPYC).", "r²SCAN relaxation, 15 runs (160 to 161 atoms): 13 to 102 s each on one H200.", "r²SCAN single point, with a search for lower electronic states, in the DFT code, 10 runs (160 to 161 atoms): 44 to 403 s each on one H200.", "PBEsol single point, with a search for lower electronic states, in the DFT code (160 atoms): 871 s on 16 vCPUs (AMD EPYC).", "PBEsol single point, with a search for lower electronic states, in the DFT code, 2 runs (160 atoms): 29 to 39 s each on one H100.", "RPBE single point, with a search for lower electronic states, in the DFT code (160 atoms): 691 s on 16 vCPUs (Intel Xeon).", "RPBE single point, with a search for lower electronic states, in the DFT code, 3 runs (160 atoms): 28 to 55 s each on one H200.", "r²SCAN relaxation (160 atoms): 81 s on one H100.", "r²SCAN relaxation, in which at least one calculation stopped for want of memory, 4 runs: 528 to 3,308 s each on 16 vCPUs (AMD EPYC, Intel Xeon).", "PBEsol single point, with a search for lower electronic states, in the DFT code (160 atoms): 41 s on one H200."]}